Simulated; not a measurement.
{"material": "amorphous Ge₃₄Si₁₄S₄₀.₆Se₁₁.₄", "family": "chalcogenide glasses", "design": {"Ge": 34, "As": 0, "Sb": 0, "Si": 14, "Ga": 0, "chalcogens": {"S": 78, "Se": 22}}, "nominal_atomic_percent": {"Ge": 34, "Si": 14, "S": 40.56, "Se": 11.44}, "method": "One small cell of this glass, which a learned potential quenched from the melt. r²SCAN-D3 in the DFT code relaxed the atoms without spin, in a cell whose volume the potential had set, and HSE06 was run on the result. A gap lies between a cell's highest filled and lowest empty levels at Γ. The gap without tail states leaves about four orbitals per hundred atoms out of each band. The formation energy is from the elements' crystals, with no correction. The quench is many orders of magnitude faster than any real melt's, and the glass has no hydrogen or pores, so a deposited film may be denser or lighter. This composition may crystallise or unmix when it is really melted. In tests r²SCAN-D3 lowered the potential's resting cells by 20 to 75 meV/atom, so the potential's structures are approximate.", "check_against_measurements": "None of these values has been checked against measurements.", "atoms_in_the_cell": {"Ge": 27, "S": 32, "Se": 9, "Si": 11}, "shows_crystalline_order": false, "formation_energy_ev_per_atom": -0.291, "r2scan_gap_ev": 1.033, "r2scan_gap_without_tail_states_ev": 1.884, "hse06_gap_ev": 1.444, "hse06_gap_without_tail_states_ev": 2.349, "relaxation": {"converged": true, "steps": 14, "energy_change_ev": -1.845, "largest_force_left_ev_per_angstrom": 0.04}, "structure_from_the_learned_potential": {"cubic_cell_side_angstrom": 12.821, "positions_angstrom": {"Ge": [[3.552, 9.61, 5.878], [4.725, 0.842, 9.657], [6.772, 6.078, 10.041], [12.312, 2.621, 8.703], [4.465, 3.775, 3.066], [6.09, 5.195, 1.805], [9.392, 0.904, 6.125], [5.65, 9.774, 11.817], [0.304, 12.412, 9.583], [0.68, 6.456, 9.228], [5.455, 7.855, 8.964], [7.192, 9.846, 1.888], [8.951, 7.081, 9.463], [5.455, 8.081, 6.578], [3.268, 8.85, 11.85], [5.885, 6.267, 12.424], [8.967, 12.346, 4.107], [1.971, 7.618, 2.95], [10.585, 11.919, 7.411], [9.567, 9.315, 7.219], [4.199, 3.859, 11.125], [3.131, 3.809, 7.745], [3.045, 7.747, 9.577], [6.389, 10.148, 9.471], [2.156, 4.377, 3.875], [0.602, 3.102, 5.506], [8.218, 2.62, 9.526]], "S": [[10.567, 6.825, 1.496], [12.774, 8.022, 4.03], [6.733, 12.07, 3.937], [9.596, 0.055, 1.993], [10.792, 5.074, 4.19], [0.026, 10.152, 10.266], [0.751, 0.436, 12.481], [8.882, 3.82, 11.46], [12.349, 3.486, 10.878], [8.143, 4.228, 2.055], [2.631, 9.566, 8.173], [0.023, 12.488, 3.093], [2.874, 2.365, 9.748], [7.144, 8.207, 12.702], [0.963, 5.467, 2.139], [5.179, 8.883, 2.778], [8.11, 7.233, 3.945], [2.782, 6.343, 5.026], [3.709, 6.803, 12.773], [9.23, 6.986, 7.271], [2.65, 11.125, 1.26], [5.563, 4.187, 5.13], [11.897, 10.334, 0.854], [7.543, 0.069, 7.284], [10.805, 6.558, 10.683], [7.271, 9.529, 6.084], [0.791, 4.568, 7.649], [3.463, 11.898, 10.69], [12.561, 7.854, 7.566], [10.148, 10.388, 4.047], [5.643, 1.938, 11.758], [2.913, 3.429, 0.26]], "Se": [[0.131, 11.509, 6.921], [10.681, 0.028, 9.622], [2.595, 1.969, 6.202], [6.425, 4.177, 8.671], [4.933, 1.506, 2.498], [4.395, 11.82, 6.567], [10.135, 3.86, 8.192], [6.043, 11.557, 0.499], [8.795, 9.526, 9.691]], "Si": [[11.082, 11.462, 2.469], [9.274, 5.803, 2.858], [12.007, 6.372, 3.01], [6.066, 7.054, 3.291], [4.965, 6.209, 5.164], [10.565, 4.469, 10.394], [0.476, 9.673, 8.287], [4.091, 1.697, 0.405], [2.835, 12.644, 12.561], [6.541, 11.556, 5.989], [0.616, 11.761, 1.2]]}}, "structure_relaxed_by_dft": {"cubic_cell_side_angstrom": 12.821, "positions_angstrom": {"Ge": [[3.393, 9.386, 5.82], [4.6, 1.165, 9.626], [6.51, 6.012, 9.972], [12.26, 2.635, 8.594], [4.535, 3.856, 3.025], [6.224, 5.234, 1.747], [9.263, 0.935, 6.256], [5.964, 9.889, 11.798], [0.007, 12.425, 9.749], [0.409, 6.452, 9.247], [5.369, 7.951, 9.056], [7.398, 10.027, 2.024], [8.733, 7.035, 9.543], [5.377, 8.034, 6.621], [3.672, 8.917, 11.703], [5.93, 6.332, 12.383], [9.235, 12.367, 4.202], [2.183, 8.201, 3.673], [10.39, 11.883, 7.482], [9.244, 9.389, 7.466], [3.881, 3.956, 11.307], [3.035, 3.996, 7.855], [2.902, 7.875, 9.504], [6.381, 10.273, 9.409], [2.179, 4.515, 3.789], [0.829, 2.99, 5.501], [8.026, 2.47, 9.51]], "S": [[10.72, 6.881, 1.521], [12.749, 8.113, 4.233], [7.052, 12.009, 3.691], [10.177, 0.202, 2.275], [10.948, 5.082, 4.185], [0.081, 10.075, 10.296], [0.784, 0.188, 12.564], [8.678, 3.665, 11.444], [12.201, 3.387, 10.822], [8.236, 4.25, 2.072], [2.662, 9.785, 8.096], [0.601, 11.866, 3.125], [2.66, 2.591, 9.781], [7.262, 8.158, 12.633], [1.119, 5.7, 2.127], [5.396, 9.015, 2.792], [8.251, 7.278, 3.926], [2.93, 6.31, 5.15], [3.772, 6.939, 12.783], [9.112, 7.12, 7.33], [2.745, 10.589, 0.749], [5.664, 4.175, 5.065], [11.794, 10.198, 0.863], [7.165, 0.192, 6.986], [10.659, 6.435, 10.569], [7.144, 9.533, 6.135], [0.557, 4.553, 7.575], [3.528, 12.027, 10.513], [12.576, 7.904, 7.546], [10.335, 10.365, 4.218], [5.465, 2.075, 11.776], [2.668, 3.248, 0.389]], "Se": [[12.773, 11.559, 7.025], [10.295, 12.511, 9.737], [2.865, 2.049, 6.346], [6.253, 4.126, 8.609], [4.786, 1.504, 2.62], [4.141, 11.675, 5.604], [9.91, 3.761, 8.19], [6.315, 11.654, 0.459], [8.768, 9.439, 9.88]], "Si": [[11.389, 11.318, 2.663], [9.42, 5.826, 2.869], [12.165, 6.462, 3.052], [6.227, 7.133, 3.209], [5.141, 6.228, 5.042], [10.366, 4.307, 10.393], [0.496, 9.701, 8.291], [3.993, 1.615, 0.495], [2.917, 12.506, 12.451], [6.381, 11.546, 5.682], [0.736, 11.34, 1.064]]}}, "run_times": ["a learned potential's quench at 0.5 K/ps in LAMMPS, 4 melts to a run, 4 runs (399 to 401 atoms): 5,073 to 5,360 s each on 4 vCPUs (Intel Xeon).", "a learned potential's quench of 6 small cells in LAMMPS (79 atoms): 214 s on 4 vCPUs (Intel Xeon).", "r²SCAN-D3 relaxation, 6 runs (78 to 79 atoms): 92 to 233 s each on 16 vCPUs (AMD EPYC, Intel Xeon).", "r²SCAN-D3 single point, 6 runs (78 to 79 atoms): 8 to 17 s each on 16 vCPUs (AMD EPYC, Intel Xeon).", "HSE06 single point, 6 runs (78 to 79 atoms): 40 to 47 s each on 16 vCPUs (Intel Xeon)."]}